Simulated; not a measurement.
{"formula": "FrAgHfTe3", "space_group": "P2_1/m", "property": "orbital make-up of the electronic states", "method": {"name": "r²SCAN+rVV10, with Löwdin's projections of the states", "program": "our DFT code", "known_error": "In our tests on 61 crystals, our DFT code and VASP agreed within 0.05 eV on a centre and 1 point on a share nine times in ten, but another choice of orbitals often changes a share by 10 to 60% of itself, and typically moves a centre by 0.1 eV, or by 0.3 for an early metal's d and 0.7 for a metal's p."}, "notes": ["Our DFT code projects the states on free atoms' orbitals, made orthogonal by Löwdin's method, and our own script averages over energy, so counts and shares are approximate.", "A shell's centre is the mean energy of the middle 80% of its filled states, over all its element's atoms, and its marks are the means around their 10% and 90% points. Its count includes its share of the bonds, so a formally empty shell has one too.", "Energies are from the valence-band top, and states are counted down to −12 eV, or −17 for Hf 5d, Te 5s and Te 5p. A shell may have gaps between its marks, so its centre is a mean and needn't be a level. Weight in a distant band can pull a mark far out, and the centre too.", "The shares of the highest filled and the lowest empty state are means over any states that are degenerate with them. Those within 0.3 eV can differ, since a flatter band nearby can outweigh that state.", "The rest of the states lies in shells that aren't named, such as most elements' outer s, or in no orbital, as between the atoms. Most metals' empty p shells aren't projected on, so their neighbours' counts and shares take in part of that weight.", "These states are calculated without spin–orbit coupling, which would split Hf 5d and Te 5p.", "The remaining notes are on the crystal's structure and ground state.", "Nearly all the compounds of Fr from which the hull is built are copies of like elements' compounds, so a missing competing phase is likelier than usual.", "r²SCAN+rVV10 puts Cu's and Ag's filled d levels too high, so such a compound's gap is typically 0.6 to 1.1 eV too narrow, and can close.", "With spin–orbit coupling a gap in r²SCAN+rVV10 is usually too narrow, so it needn't be nearer the real one than the gap without."], "values": {"filled_shells": {"Ag 4d": {"electrons_per_atom": 9.9, "centre_eV": -4.61, "lower_mark_eV": -5.3, "upper_mark_eV": -3.0}, "Hf 5d": {"electrons_per_atom": 2.8, "centre_eV": null, "lower_mark_eV": null, "upper_mark_eV": -1.4}, "Te 5s": {"electrons_per_atom": 1.8, "centre_eV": -11.26, "lower_mark_eV": -11.8, "upper_mark_eV": -8.6}, "Te 5p": {"electrons_per_atom": 4.7, "centre_eV": -2.66, "lower_mark_eV": -4.8, "upper_mark_eV": -1.1}}, "shares_within_0.3_eV_of_the_valence_band_top_percent": {"Te 5p": 74, "Hf 5d": 14, "Ag 4d": 10, "the rest": 2}, "shares_within_0.3_eV_of_the_conduction_band_bottom_percent": {"Hf 5d": 75, "Te 5p": 11, "Te 5s": 1, "Ag 4d": 1, "the rest": 12}, "shares_of_the_highest_filled_state_percent": {"Te 5p": 77, "Hf 5d": 13, "Ag 4d": 9, "the rest": 1}, "shares_of_the_lowest_empty_state_percent": {"Hf 5d": 77, "Te 5p": 7, "Te 5s": 1, "the rest": 15}}, "structure": {"cell": {"a": 9.695, "b": 4.238, "c": 11.072, "beta": 114.5}, "sites": [["Fr", "2e", 0.2496, 0.25, 0.275], ["Ag", "2e", 0.0728, 0.25, 0.6002], ["Hf", "2e", 0.6929, 0.25, 0.1629], ["Te", "2e", 0.1167, 0.25, 0.8657], ["Te", "2e", 0.53, 0.25, 0.8707], ["Te", "2e", 0.751, 0.25, 0.4338]], "relaxed_in": "r²SCAN+rVV10", "starting_structure": "a guess, made by putting other elements into another crystal's structure, with its cell estimated from like compounds, by learned potentials and a fit to DFT's volumes"}, "ground_state": {"method": "r²SCAN+rVV10", "program": "our DFT code", "energy_above_hull_meV_per_atom": 0, "magnetic_order": "none"}, "notes_on_the_results": {"notes": ["Part of Hf 5d lies far down, among the s bands, which pull its lower mark down to −8.7 eV, and can pull its centre too, which comes out at −3.15 eV, so neither is given as a value."]}, "run_times": {"this_property": ["Our DFT code, r²SCAN+rVV10 single point with density of states (12 atoms, 84 k-points, 546-point k-mesh for the density of states): 1.8 min on 16 vCPUs (Intel Xeon)."]}}